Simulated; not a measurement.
{"material": "amorphous Sb₂₂Ge₁₀Se₆₈", "family": "chalcogenide glasses", "design": {"Ge": 10, "As": 0, "Sb": 22, "Si": 0, "Ga": 0, "chalcogens": {"Se": 100}}, "nominal_atomic_percent": {"Sb": 22, "Ge": 10, "Se": 68.0}, "method": "One small cell of this glass. Two learned potentials were used, both NEPs fitted to r²SCAN-D3. The second is the first, fitted further with 1,739 structures of Sb with S, Se or Te. The second quenched this cell from the melt, at the density of its own larger glasses. The first's quench, which is also among the runs, only gave the glass's own record its density. r²SCAN-D3 in the DFT code relaxed the atoms without spin, with the volume held, and HSE06 was run on the result. A gap lies between a cell's highest filled and lowest empty levels at Γ. The gap without tail states leaves about four orbitals per hundred atoms out of each band. The formation energy is from the elements' crystals, with no correction. The quench is many orders of magnitude faster than any real melt's, and the glass has no hydrogen or pores, so a deposited film may be denser or lighter. This composition may crystallise or unmix when it is really melted. The potentials' structures are approximate, which can leave the gaps a little too narrow, and the second's haven't been compared with measurements.", "check_against_measurements": "None of these values has been checked against measurements.", "atoms_in_the_cell": {"Ge": 8, "Sb": 18, "Se": 55}, "shows_crystalline_order": false, "formation_energy_ev_per_atom": -0.173, "r2scan_gap_ev": null, "r2scan_gap_without_tail_states_ev": 1.91, "hse06_gap_ev": null, "hse06_gap_without_tail_states_ev": 2.41, "relaxation": {"converged": true, "largest_force_left_ev_per_angstrom": 0.059}, "structure_from_the_learned_potential": {"cubic_cell_side_angstrom": 13.657, "positions_angstrom": {"Ge": [[0.987, 10.826, 4.425], [4.466, 12.498, 3.889], [3.297, 11.116, 13.439], [10.301, 7.452, 1.713], [4.897, 10.083, 10.732], [13.002, 11.026, 7.424], [10.626, 4.269, 6.426], [6.243, 8.719, 7.86]], "Sb": [[5.321, 3.012, 9.751], [3.321, 3.971, 6.433], [8.716, 6.278, 8.919], [2.456, 7.527, 11.94], [0.544, 4.828, 8.686], [4.706, 4.064, 2.011], [10.607, 10.091, 13.112], [10.226, 10.264, 9.005], [11.646, 6.172, 12.114], [6.071, 9.183, 4.61], [11.361, 1.705, 4.277], [1.101, 2.568, 0.543], [11.116, 0.989, 13.19], [5.011, 0.006, 7.458], [0.93, 4.941, 3.29], [8.739, 13.227, 1.953], [7.493, 5.926, 3.236], [8.449, 0.935, 8.765]], "Se": [[11.182, 1.986, 6.886], [0.584, 9.377, 6.238], [6.718, 1.885, 6.931], [5.539, 6.5, 1.628], [9.993, 12.498, 10.478], [6.62, 0.908, 10.6], [12.2, 3.07, 0.677], [1.504, 9.574, 13.286], [12.743, 10.148, 9.593], [3.579, 0.476, 5.335], [10.938, 7.754, 4.001], [10.949, 4.29, 4.061], [5.784, 8.746, 12.498], [13.402, 10.099, 2.516], [11.267, 12.868, 1.477], [6.607, 10.674, 9.172], [5.193, 10.041, 0.742], [4.342, 9.019, 6.523], [1.102, 3.253, 10.865], [0.86, 3.231, 6.555], [4.093, 12.163, 11.484], [1.693, 5.137, 0.78], [3.073, 5.77, 4.5], [9.146, 5.428, 1.264], [2.622, 13.076, 1.028], [9.875, 2.868, 9.919], [9.955, 8.091, 11.493], [1.373, 2.4, 3.181], [0.319, 13.071, 4.908], [0.578, 13.029, 7.263], [4.761, 0.021, 1.823], [3.042, 5.609, 8.429], [6.622, 3.538, 3.71], [8.012, 8.617, 6.281], [6.188, 6.808, 9.236], [8.85, 9.231, 1.151], [12.422, 7.424, 0.604], [5.936, 3.156, 13.515], [13.071, 1.755, 10.214], [8.321, 4.76, 6.832], [8.751, 1.713, 0.505], [8.966, 0.726, 4.279], [3.164, 10.513, 3.471], [0.053, 12.969, 12.781], [11.82, 5.999, 7.469], [0.529, 13.361, 10.561], [11.351, 10.063, 3.646], [3.414, 1.433, 8.914], [3.099, 8.877, 9.779], [4.099, 3.531, 12.059], [0.106, 7.002, 10.749], [8.361, 4.437, 10.8], [8.679, 11.671, 12.253], [6.581, 11.754, 4.708], [10.777, 11.488, 6.779]]}}, "structure_relaxed_by_dft": {"cubic_cell_side_angstrom": 13.657, "positions_angstrom": {"Ge": [[1.138, 10.754, 4.499], [4.634, 12.627, 3.988], [3.455, 11.193, 13.538], [10.331, 7.312, 1.707], [5.034, 10.182, 10.664], [13.227, 11.128, 7.573], [10.627, 4.218, 6.464], [6.267, 8.609, 7.779]], "Sb": [[5.256, 2.892, 10.01], [3.001, 4.298, 6.282], [8.606, 6.175, 8.972], [3.603, 7.582, 12.083], [0.291, 4.895, 8.706], [4.312, 4.297, 2.135], [10.466, 10.082, 13.204], [10.355, 10.274, 9.012], [11.55, 6.235, 11.948], [6.134, 9.308, 4.562], [11.373, 1.673, 4.238], [0.921, 2.754, 0.547], [11.051, 1.102, 13.223], [4.855, 0.197, 7.447], [0.575, 5.136, 3.119], [8.854, 13.173, 1.954], [7.386, 5.954, 2.946], [8.369, 0.837, 8.671]], "Se": [[11.183, 1.954, 6.879], [0.695, 9.401, 6.369], [6.693, 1.998, 7.022], [5.253, 6.697, 1.659], [10.04, 12.354, 10.654], [6.574, 0.682, 10.519], [12.033, 3.262, 0.726], [2.266, 9.136, 0.024], [12.874, 10.098, 9.659], [3.75, 0.804, 5.142], [11.141, 7.503, 3.972], [10.811, 4.266, 4.116], [5.887, 8.809, 12.399], [13.513, 10.021, 2.636], [11.416, 12.931, 1.411], [6.662, 10.619, 9.021], [5.592, 11.219, 0.998], [4.383, 8.778, 6.391], [13.6, 3.328, 10.77], [0.623, 3.296, 6.55], [4.115, 12.199, 11.475], [1.703, 5.251, 0.672], [2.487, 6.188, 4.485], [9.117, 5.423, 1.036], [1.856, 12.835, 0.634], [9.851, 2.706, 9.855], [9.904, 8.234, 11.372], [1.234, 2.594, 3.161], [0.378, 12.967, 4.98], [0.996, 13.024, 7.249], [5.27, 13.424, 1.834], [2.63, 5.87, 8.335], [6.618, 3.564, 3.296], [8.069, 8.643, 6.25], [6.041, 6.605, 9.04], [8.892, 9.2, 1.392], [12.367, 7.426, 0.468], [5.406, 2.99, 0.146], [13.147, 1.179, 10.004], [8.367, 4.767, 6.829], [8.714, 1.662, 0.491], [9.067, 0.55, 4.32], [3.301, 10.655, 3.476], [0.4, 12.347, 12.509], [11.709, 5.895, 7.833], [1.342, 13.519, 10.647], [11.505, 9.822, 3.819], [3.254, 1.885, 8.642], [3.198, 8.932, 9.869], [3.753, 2.633, 12.123], [0.147, 6.718, 10.736], [8.44, 4.285, 10.821], [8.539, 11.564, 12.291], [6.563, 11.828, 5.092], [11.056, 11.785, 6.943]]}}, "notes_on_the_results": {"why_null": "Values of r2scan_gap_ev and hse06_gap_ev that aren't known to be sound are left out."}, "run_times": ["the first learned potential's quench at 0.5 K/ps in LAMMPS, 4 melts to a run, 4 runs (400 atoms): 6,045 to 6,534 s each on 4 vCPUs (AMD EPYC).", "the second learned potential's quench at 0.5 K/ps in LAMMPS, 16 melts to a run: 5,256 s on 16 vCPUs (Intel Xeon).", "the second learned potential's quench of small cells in LAMMPS, 6 cells to a run: 135 s on 8 vCPUs (AMD EPYC).", "r²SCAN-D3 relaxation of the atoms in the DFT code, 6 cells to a run: 283 s on 16 vCPUs (AMD EPYC).", "HSE06 single point, 6 cells to a run: 305 s on 16 vCPUs (Intel Xeon).", "r²SCAN-D3 single point, 6 cells to a run: 111 s on 16 vCPUs (Intel Xeon)."]}